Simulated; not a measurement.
{"material": "P2₁3 CoSi(100) on Fd-3m Ge(100)", "family": "metals on semiconductors and insulators", "design": {"substrate": "Ge", "film": "CoSi", "fit": 1}, "method": "One abrupt interface between two stoichiometric slabs in vacuum, at 0 K, with the film strained to the substrate. Indices are on the axes of each space group's standard setting. Each crystal was relaxed beforehand in r²SCAN+rVV10 in VASP. The learned potential PET-MAD ranked its faces and endings, and with D3 chose the arrangement, and but for magnetic metals and some other magnets set the film's thinning and inner displacements and each slab's far face, which DFT holds as they are. r²SCAN+rVV10 in our DFT code (PAW, 480 eV, dipole correction) relaxed up to 6 Å on each side of the interface, and the same atoms of each slab alone, for up to three pairs of endings. The values are those of the pair with the highest work of separation less the cost of its two cuts, which is the potential's less what the bare slabs gain in DFT. Band edges are those of the unstrained bulk crystals in HSE06, plus any spin–orbit shift from r²SCAN in VASP, lined up by the atoms' potentials in each slab's middle, and followed to the interface along any field there.", "check_against_measurements": {"summary": "The barriers were compared with published measurements on 249 pairs, whatever face was measured and with a pair's two barriers related by its measured gap, and were 0.45 eV off for electrons and 0.53 for holes (root mean square), with the largest misses on wide gaps. Their differences between two substrates under one metal beat predicting none, though for electrons only narrowly without the gaps of over 5 eV, but those between two metals on one substrate didn't: they were 0.44 eV off against 0.38, though 70% of those measured at 0.2 eV or more had the right sign. The works were compared with those of 62 pairs, mostly from liquid drops on ceramics or glass and then raised by 28% (the median by which the solid metals' calculated surface energies exceed their liquids' measured surface tensions), and were 0.76 J/m² too high on average, most of all on nitrides, SiC and diamond, and their differences were worse than predicting none (1.04 against 0.54 J/m²). The dipole is unchecked. Where two metals' barriers were calculated to differ by 0.65 eV or more, the measured difference was typically a third of that, so a ranking of metals is the calculation's, and may not hold in real contacts. The 25 electron barriers that were calculated at 0.6 eV or less, with 1.5 eV or more for holes, were 0.5 eV too low on average. About a fifth of the library was added after this comparison: most of its magnets, ordered alloys and semimetals, every crystal of over 24 atoms, and those with Pr, Nd or a noble gas. Eleven electron barriers with those metals, seven of them Cr's, were then 0.77 eV off, or 0.43 without Cr on BN, which was 2.2 eV too low. Three more were stopped unfinished.", "properties": {"electron barrier": {"bar": "missed, with an error in a change of substrate of 0.63 eV, against a bar of 0.40 and 1.31 for predicting no change", "least_change_taken_as_resolved": "0.65 eV"}, "hole barrier": {"bar": "missed, with an error in a change of substrate of 0.80 eV, against a bar of 0.40 and 1.71 for predicting no change", "least_change_taken_as_resolved": "0.8 eV"}}, "failed": {"a barrier's change between two metals on one substrate": "an error of 0.44 eV, against a bar of 0.40 and 0.38 for predicting no change", "work of separation": "an error in a change of 1.04 J/m², against a bar of 0.45 and 0.54 for predicting no change"}}, "known_limit": "Against measurements of liquid metals on crystals with a gap, this method's works of separation did worse than predicting no change. They are those of ideal, clean faces, and can be many times the measured ones, above all on diamond, SiC and nitrides. Our DFT code often warns that a k-mesh, which is shifted off Γ, lacks the crystal's symmetry. For 107 bulk crystals with that warning, the HSE06 gaps were within 0.1 eV of VASP's. Its effect on the slabs is untested.", "warnings": ["Nothing tests how far the two crystals would react in time, or whether this interface could be grown. Other faces, endings or oxygen contents can give very different values."], "caution": "Some of these results are doubtful; see the notes after them.", "substrate": {"formula": "Ge", "space_group": "Fd-3m", "lattice_lengths_A": [5.658, 5.658, 5.658], "face": "(100)", "cells_in_the_ending": 1, "outer_planes_before_relaxing": "Ge, Ge at 1.4 Å, Ge at 2.8 Å", "hse06_gap_eV": 0.67, "r2scan_rvv10_gap_without_spin_orbit_coupling_eV": 0.44, "spin_orbit_coupling_included": true, "bare_ionisation_energy_eV": 4.46, "bare_electron_affinity_eV": 3.79}, "film": {"formula": "CoSi", "space_group": "P2_13", "lattice_lengths_A": [4.376, 4.376, 4.376], "face": "(100)", "cells_in_the_ending": 1, "outer_planes_before_relaxing": "CoSi, CoSi at 0.9 Å, CoSi at 2.2 Å", "on_the_relaxed_bare_face": "each element's outermost atom lies at a depth of 0.0 Å for Si and 0.0 Å for Co", "note": "The lattice lengths are the unstrained crystal's, and the bare levels the strained film's.", "bare_work_function_eV": 4.62}, "fit": "4 cells of CoSi(100) on 5 of Ge(100), with [001] along [01-3], in 80.0 Å² and 186 atoms; the film is strained by +2.2% and +2.2% in the plane and −1.3% along its normal", "values": {"electron_barrier_eV": 0.71, "hole_barrier_eV": -0.04, "work_of_separation_J_per_m2": 2.05, "shortest_distance_across_A": 2.27, "interface_dipole_eV": 0.12}, "standard_errors": {"electron_barrier_eV": 0.2, "hole_barrier_eV": 0.2, "interface_dipole_eV": 0.2}, "definitions": {"electron_barrier_eV": "The substrate's conduction edge less the Fermi level.", "hole_barrier_eV": "The Fermi level less the substrate's valence edge.", "work_of_separation_J_per_m2": "The energy to part the interface into two relaxed slabs, with the film still strained.", "shortest_distance_across_A": "The shortest distance between an atom of the substrate and one of the film.", "interface_dipole_eV": "How far joining raises the film's levels against the substrate's, from where a common vacuum level puts them.", "standard_errors": "Rough allowances for tied endings, a field in a slab, charge in r²SCAN's bands or a semimetal's gap on the k-mesh. They aren't statistical, and leave out the method's own error."}, "search": ["the learned potential PET-MAD, with D3's dispersion, relaxed 32 placings, and has a work of separation of 2.12 J/m² for this one", "Ge ends, before relaxing and in one cell of its face, in Ge, Ge at 1.4 Å, Ge at 2.8 Å", "CoSi ends, before relaxing and in one cell of its face, in CoSi, CoSi at 0.9 Å, CoSi at 2.2 Å", "the far face of Ge, away from the interface, is capped with hydrogen, which the count of atoms includes", "CoSi is chiral, and the search may have laid it in either hand"], "other_endings": [], "bonding": "shortest distance across 2.27 Å (Co–Ge, the film's atom first); contacts within 1.17 times their covalent radii and 0.7 Å of both atoms' shortest: Co–Ge 11.2 per nm² at 2.27–2.56 Å, Si–Ge 5.0 per nm² at 2.34–2.70 Å", "structure": {"cell_A": [[4.001, 8.002, 0.0], [-8.002, 4.001, 0.0], [0.0, 0.0, 50.4]], "symbols": "Ge Ge Ge Ge Ge Ge Ge Ge Ge Ge Ge Ge Ge Ge Ge Ge H H Ge Ge Ge Ge Ge Ge Ge Ge Ge Ge Ge Ge Ge Ge Ge Ge H H Ge Ge Ge Ge Ge Ge Ge Ge Ge Ge Ge Ge Ge Ge Ge Ge H H Ge Ge Ge Ge Ge Ge Ge Ge Ge Ge Ge Ge Ge Ge Ge Ge H H Ge Ge Ge Ge Ge Ge Ge Ge Ge Ge Ge Ge Ge Ge Ge Ge H H Co Si Si Co Co Si Si Co Co Si Si Co Co Si Si Co Co Si Si Co Co Si Si Co Co Si Si Co Co Si Si Co Co Si Si Co Co Si Si Co Co Si Si Co Co Si Si Co Co Si Si Co Co Si Si Co Co Si Si Co Co Si Si Co Co Si Si Co Co Si Si Co Co Si Si Co Co Si Si Co Co Si Si Co Co Si Si Co Co Si Si Co Co Si Si Co", "substrate_atoms": 90, "positions_from_the_learned_potential_A": [[-4.0, 6.01, 8.51], [-4.0, 4.01, 9.89], [-2.0, 4.01, 11.29], [-2.0, 6.01, 12.72], [-4.0, 6.0, 14.13], [-4.0, 8.0, 15.55], [-2.0, 8.0, 16.96], [-2.0, 6.0, 18.38], [-4.0, 6.0, 19.79], [-4.0, 4.0, 21.2], [-2.0, 4.0, 22.62], [-2.0, 6.0, 24.03], [-3.99, 5.88, 25.45], [-3.84, 3.99, 27.08], [-1.89, 4.23, 28.83], [-1.6, 6.58, 29.88], [-2.81, 6.02, 7.56], [-5.19, 6.01, 7.57], [-4.0, 10.01, 8.51], [-4.0, 8.01, 9.89], [-2.0, 8.01, 11.29], [-2.0, 10.01, 12.72], [-4.0, 10.0, 14.13], [-4.0, 12.0, 15.55], [-6.0, 4.0, 16.96], [-2.0, 10.0, 18.38], [-4.0, 10.0, 19.79], [-4.0, 8.0, 21.2], [-2.0, 8.0, 22.62], [-2.0, 10.0, 24.03], [-4.02, 9.97, 25.38], [-4.04, 7.93, 26.71], [-2.07, 8.12, 28.07], [-2.5, 10.03, 29.44], [-2.81, 10.02, 7.56], [2.81, 6.01, 7.57], [0.01, 2.01, 8.51], [0.0, 0.01, 9.89], [-6.0, 4.01, 11.29], [-6.0, 6.01, 12.72], [-0.0, 2.0, 14.13], [-0.0, 4.0, 15.55], [-6.0, 8.0, 16.96], [-6.0, 6.0, 18.38], [0.0, 2.0, 19.79], [0.0, 0.0, 21.2], [-6.0, 4.0, 22.62], [-6.0, 6.0, 24.03], [-0.04, 2.05, 25.47], [3.9, 7.96, 26.77], [-6.07, 3.94, 28.07], [-6.43, 5.91, 29.37], [-6.81, 6.02, 7.56], [-1.19, 2.01, 7.57], [0.01, 6.01, 8.51], [0.0, 4.01, 9.89], [-6.0, 8.01, 11.29], [2.0, 6.01, 12.72], [-0.0, 6.0, 14.13], [-0.0, 8.0, 15.55], [2.0, 8.0, 16.96], [2.0, 6.0, 18.38], [0.0, 6.0, 19.79], [-0.0, 4.0, 21.2], [-6.0, 8.0, 22.62], [2.0, 6.0, 24.03], [-0.01, 6.04, 25.47], [-0.14, 4.07, 26.95], [-6.03, 7.92, 28.1], [2.3, 5.66, 29.79], [1.19, 6.02, 7.56], [-1.19, 6.01, 7.57], [-4.0, 2.01, 8.51], [0.0, 8.01, 9.89], [2.0, 8.01, 11.29], [-2.0, 2.0, 12.72], [-0.0, 10.0, 14.13], [-4.0, 4.0, 15.55], [-2.0, 4.0, 16.96], [-2.0, 2.0, 18.38], [-4.0, 2.0, 19.79], [-0.0, 8.0, 21.2], [2.0, 8.0, 22.62], [-2.0, 2.0, 24.03], [-3.95, 2.05, 25.51], [0.06, 8.04, 26.91], [2.03, 7.88, 28.46], [-0.95, 1.8, 29.77], [-2.81, 2.02, 7.56], [-1.19, 10.01, 7.57], [-5.61, 8.01, 42.77], [0.73, 5.74, 42.84], [-4.56, 9.99, 42.22], [-0.22, 3.77, 42.0], [1.63, 5.41, 40.73], [-0.8, 5.61, 40.74], [0.58, 3.35, 39.94], [0.21, 7.53, 39.86], [-5.63, 7.96, 38.63], [0.82, 5.73, 38.59], [-4.55, 10.0, 37.78], [-0.2, 3.81, 37.74], [1.64, 5.4, 36.48], [-0.8, 5.63, 36.44], [0.57, 3.36, 35.65], [0.21, 7.53, 35.59], [-5.63, 7.98, 34.36], [0.82, 5.74, 34.29], [-4.57, 10.0, 33.49], [-0.2, 3.8, 33.5], [1.64, 5.36, 32.16], [-0.76, 5.54, 32.11], [0.69, 3.36, 31.45], [0.22, 7.48, 31.34], [-7.61, 4.01, 42.77], [-1.27, 1.74, 42.84], [-6.56, 5.98, 42.22], [1.78, 7.78, 42.0], [-0.37, 1.41, 40.73], [-2.8, 1.61, 40.74], [2.58, 7.35, 39.94], [-1.79, 3.53, 39.86], [-7.63, 3.96, 38.63], [-1.18, 1.73, 38.59], [-6.55, 6.0, 37.78], [1.8, 7.81, 37.74], [-0.36, 1.39, 36.48], [-2.8, 1.62, 36.44], [2.56, 7.36, 35.64], [-1.79, 3.54, 35.59], [-7.64, 3.96, 34.36], [-1.21, 1.74, 34.3], [-6.56, 5.99, 33.54], [1.78, 7.83, 33.49], [-0.36, 1.38, 32.23], [-2.85, 1.61, 32.01], [2.65, 7.47, 31.46], [-1.71, 3.51, 31.26], [-1.61, 6.01, 42.77], [-3.27, 7.74, 42.84], [-0.56, 7.98, 42.22], [-4.22, 5.78, 42.0], [-2.37, 7.41, 40.73], [-4.8, 7.61, 40.74], [-3.43, 5.35, 39.94], [-3.79, 9.53, 39.86], [-1.63, 5.96, 38.63], [-3.19, 7.73, 38.59], [-0.55, 8.0, 37.78], [-4.2, 5.81, 37.74], [-2.36, 7.4, 36.48], [-4.8, 7.63, 36.44], [-3.43, 5.36, 35.64], [-3.77, 9.53, 35.58], [-1.62, 5.96, 34.34], [-3.18, 7.74, 34.27], [-0.56, 7.97, 33.48], [-4.17, 5.82, 33.49], [-2.35, 7.36, 32.17], [-4.74, 7.62, 32.05], [-3.45, 5.33, 31.31], [-3.88, 9.68, 31.3], [-3.61, 2.01, 42.77], [-5.28, 3.74, 42.84], [-2.56, 3.98, 42.22], [-2.22, 9.78, 42.0], [-4.37, 3.41, 40.73], [-6.8, 3.61, 40.74], [-1.43, 9.35, 39.94], [-5.79, 5.53, 39.86], [-3.63, 1.96, 38.63], [-5.19, 3.73, 38.59], [-2.55, 3.99, 37.78], [-2.2, 9.81, 37.74], [-4.36, 3.4, 36.48], [-6.8, 3.63, 36.44], [-1.44, 9.36, 35.62], [-5.78, 5.54, 35.6], [-3.65, 1.94, 34.35], [-5.19, 3.73, 34.29], [-2.54, 3.99, 33.45], [-2.2, 9.82, 33.41], [-4.34, 3.39, 32.23], [-6.77, 3.63, 32.05], [-1.25, 9.33, 31.34], [-5.73, 5.62, 31.48]], "relaxed_positions_A": [[-4.0, 6.01, 8.51], [-4.0, 4.01, 9.89], [-2.0, 4.01, 11.29], [-2.0, 6.01, 12.72], [-4.0, 6.0, 14.13], [-4.0, 8.0, 15.55], [-2.0, 8.0, 16.96], [-2.0, 6.0, 18.38], [-4.0, 6.0, 19.79], [-4.0, 4.0, 21.2], [-2.0, 4.0, 22.62], [-2.0, 6.0, 24.03], [-3.99, 5.88, 25.44], [-3.81, 4.01, 27.07], [-1.86, 4.27, 28.83], [-1.56, 6.63, 29.85], [-2.81, 6.02, 7.56], [-5.19, 6.01, 7.57], [-4.0, 10.01, 8.51], [-4.0, 8.01, 9.89], [-2.0, 8.01, 11.29], [-2.0, 10.01, 12.72], [-4.0, 10.0, 14.13], [-4.0, 12.0, 15.55], [-6.0, 4.0, 16.96], [-2.0, 10.0, 18.38], [-4.0, 10.0, 19.79], [-4.0, 8.0, 21.2], [-2.0, 8.0, 22.62], [-2.0, 10.0, 24.03], [-4.02, 9.98, 25.38], [-4.03, 7.94, 26.69], [-2.07, 8.16, 28.04], [-2.45, 10.05, 29.45], [-2.81, 10.02, 7.56], [2.81, 6.01, 7.57], [0.01, 2.01, 8.51], [0.0, 0.01, 9.89], [-6.0, 4.01, 11.29], [-6.0, 6.01, 12.72], [0.0, 2.0, 14.13], [0.0, 4.0, 15.55], [-6.0, 8.0, 16.96], [-6.0, 6.0, 18.38], [0.0, 2.0, 19.79], [0.0, 0.0, 21.2], [-6.0, 4.0, 22.62], [-6.0, 6.0, 24.03], [-0.04, 2.04, 25.48], [3.91, 7.96, 26.78], [-6.03, 3.94, 28.06], [-6.43, 5.92, 29.34], [-6.81, 6.02, 7.56], [-1.19, 2.01, 7.57], [0.01, 6.01, 8.51], [0.0, 4.01, 9.89], [-6.0, 8.01, 11.29], [2.0, 6.01, 12.72], [0.0, 6.0, 14.13], [0.0, 8.0, 15.55], [2.0, 8.0, 16.96], [2.0, 6.0, 18.38], [0.0, 6.0, 19.79], [0.0, 4.0, 21.2], [-6.0, 8.0, 22.62], [2.0, 6.0, 24.03], [-0.01, 6.03, 25.46], [-0.14, 4.08, 26.94], [-6.02, 7.93, 28.08], [2.39, 5.69, 29.72], [1.19, 6.02, 7.56], [-1.19, 6.01, 7.57], [-4.0, 2.01, 8.51], [0.0, 8.01, 9.89], [2.0, 8.01, 11.29], [-2.0, 2.0, 12.72], [0.0, 10.0, 14.13], [-4.0, 4.0, 15.55], [-2.0, 4.0, 16.96], [-2.0, 2.0, 18.38], [-4.0, 2.0, 19.79], [0.0, 8.0, 21.2], [2.0, 8.0, 22.62], [-2.0, 2.0, 24.03], [-3.94, 2.06, 25.5], [0.06, 8.04, 26.89], [2.03, 7.9, 28.46], [-0.93, 1.84, 29.75], [-2.81, 2.02, 7.56], [-1.19, 10.01, 7.57], [-5.63, 8.0, 42.77], [0.71, 5.73, 42.84], [-4.58, 9.98, 42.22], [-0.23, 3.77, 42.0], [1.62, 5.4, 40.73], [-0.82, 5.6, 40.74], [0.56, 3.34, 39.94], [0.2, 7.52, 39.86], [-5.65, 7.95, 38.63], [0.8, 5.72, 38.59], [-4.56, 9.99, 37.78], [-0.22, 3.81, 37.74], [1.63, 5.39, 36.48], [-0.82, 5.62, 36.44], [0.56, 3.36, 35.64], [0.19, 7.53, 35.58], [-5.63, 7.97, 34.33], [0.81, 5.73, 34.28], [-4.56, 9.98, 33.49], [-0.22, 3.78, 33.48], [1.64, 5.37, 32.12], [-0.76, 5.54, 32.08], [0.7, 3.35, 31.45], [0.24, 7.48, 31.34], [-7.63, 4.0, 42.77], [-1.29, 1.73, 42.84], [-6.58, 5.98, 42.22], [1.77, 7.77, 42.0], [-0.38, 1.4, 40.73], [-2.82, 1.6, 40.74], [2.56, 7.34, 39.94], [-1.8, 3.52, 39.86], [-7.65, 3.95, 38.63], [-1.2, 1.72, 38.59], [-6.56, 5.99, 37.78], [1.78, 7.81, 37.74], [-0.37, 1.39, 36.48], [-2.82, 1.62, 36.44], [2.56, 7.35, 35.64], [-1.8, 3.54, 35.59], [-7.65, 3.95, 34.34], [-1.22, 1.73, 34.3], [-6.56, 5.98, 33.53], [1.76, 7.81, 33.48], [-0.37, 1.37, 32.2], [-2.83, 1.62, 32.01], [2.65, 7.45, 31.48], [-1.68, 3.52, 31.24], [-1.63, 6.0, 42.77], [-3.29, 7.73, 42.84], [-0.58, 7.98, 42.22], [-4.23, 5.77, 42.0], [-2.38, 7.4, 40.73], [-4.82, 7.6, 40.74], [-3.44, 5.34, 39.94], [-3.8, 9.52, 39.86], [-1.65, 5.95, 38.63], [-3.2, 7.72, 38.59], [-0.56, 7.99, 37.78], [-4.22, 5.81, 37.74], [-2.37, 7.39, 36.48], [-4.82, 7.62, 36.44], [-3.44, 5.35, 35.64], [-3.78, 9.54, 35.58], [-1.63, 5.96, 34.31], [-3.19, 7.74, 34.25], [-0.57, 7.96, 33.46], [-4.18, 5.81, 33.48], [-2.35, 7.35, 32.11], [-4.75, 7.62, 32.03], [-3.45, 5.33, 31.3], [-3.88, 9.67, 31.3], [-3.63, 2.0, 42.77], [-5.29, 3.73, 42.84], [-2.58, 3.98, 42.22], [-2.23, 9.77, 42.0], [-4.38, 3.4, 40.73], [-6.82, 3.6, 40.74], [-1.44, 9.34, 39.94], [-5.8, 5.52, 39.86], [-3.65, 1.95, 38.63], [-5.2, 3.72, 38.59], [-2.56, 3.99, 37.78], [-2.22, 9.81, 37.74], [-4.38, 3.39, 36.48], [-6.82, 3.62, 36.44], [-1.45, 9.36, 35.63], [-5.79, 5.54, 35.6], [-3.66, 1.93, 34.32], [-5.2, 3.73, 34.28], [-2.54, 4.0, 33.44], [-2.2, 9.79, 33.37], [-4.33, 3.38, 32.23], [-6.77, 3.63, 32.04], [-1.2, 9.34, 31.3], [-5.73, 5.61, 31.47]], "largest_force_eV_per_A": 0.029}, "notes_on_the_results": {"warnings": ["The Fermi level has reached r²SCAN's own valence band, whose carriers hold it back, so the barriers are less sure. The edges are read just behind the relaxed atoms.", "A negative barrier's size isn't reliable, since the edges were corrected after the charge had settled, and the k-mesh misses the band's extremum. It means that there is little or no barrier, and that the other is about the gap.", "Alone, the slab of Ge has rearranged, moving an atom of Ge by 1.2 Å. Its bare levels are that slab's, and the work is measured against it."]}, "run_times": ["structure search with the learned potential PET-MAD and D3 (186 atoms): 379 s on 16 vCPUs (Intel Xeon).", "r²SCAN+rVV10 potentials and edges of a bulk crystal in our DFT code (2 atoms): 3 s on 16 vCPUs (AMD EPYC).", "HSE06 band edges of a bulk crystal in our DFT code (2 atoms): 4 s on 16 vCPUs (AMD EPYC).", "r²SCAN+rVV10 relaxation of a slab in our DFT code, 3 runs (90 to 186 atoms): 125 to 403 s each on 16 vCPUs (Intel Xeon).", "r²SCAN+rVV10 single point of a slab in our DFT code (186 atoms): 265 s on 60 vCPUs (AMD EPYC).", "r²SCAN+rVV10 single point of a slab in our DFT code, 2 runs (90 to 96 atoms): 86 to 89 s each on 16 vCPUs (AMD EPYC)."]}